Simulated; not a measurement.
{"series": "Bi at the grain boundaries of Al (fcc)", "what_changes": "the boundary", "about": "These values are gathered from the members' own records, and the series may have further members that aren't given here. A pair of members is compared in the methods that have both. The methods disagree on it if two put it in opposite orders, each by more than any stated margin, and it's otherwise too close to tell if one is within that margin. Signs are counted likewise. A percentage is null where the mean size is within the margin. Agreement between methods doesn't show that they're right.", "quantities": [{"quantity": "segregation energy, in eV: the guest's lowest form at the boundary less its lowest in the bulk, so negative where it's bound", "methods_and_checks": ["r²SCAN relaxations, from a learned potential's search, with the other methods as single points on those structures, scaled to their own lattices. They're at 0 K, with one guest in a small periodic cell. In our tests on 14 cases in metals, twice the area moved the lowest segregation energy by 0.04 eV on average (6% of the mean size, and at most 0.20 eV), and the change in the work of separation by 0.05 eV on average (5% of the mean size, and at most 0.39 eV). Harder searches on other potentials found a form over 0.05 eV lower, in the bulk or at the boundary, in none of 40 random cases, and on the faces in 1 of 40. This sort missed its lab check, of segregation energies in metals. Differences between guests' enthalpies in one metal were off by 0.43 eV, or 139% of their measured size. The median of three of our higher-energy boundaries stood for a polycrystal. Ours is the lowest site's energy at 0 K, while a measurement is made hot, and averages over many sites."], "members": [{"member": "Σ9 (221)[1-10] symmetric tilt boundary", "r²SCAN": -0.85, "PBEsol": -0.72, "RPBE": -0.72}, {"member": "Σ7 (321)[-111] symmetric tilt boundary", "r²SCAN": -1.29, "PBEsol": -1.06, "RPBE": -1.06}, {"member": "Σ5 (210)[001] symmetric tilt boundary", "r²SCAN": -1.4, "PBEsol": -1.11, "RPBE": -1.12}], "agreement": {"margin": 0.05, "all methods": {"on_each_member's_sign": {"agree": 3, "disagree": 0}, "on_each_pair's_order": {"agree": 2, "disagree": 0, "too_close_to_tell": 1}}, "PBEsol against r²SCAN": {"on_each_member's_sign": {"agree": 3, "disagree": 0}, "on_each_pair's_order": {"agree": 2, "disagree": 0, "too_close_to_tell": 1}, "mean_difference": 0.217, "mean_absolute_difference_as_percent_of_the_mean_size": 18.4, "mean_absolute_difference_in_changes_between_members_as_percent_of_their_mean_size": 29.1}, "RPBE against r²SCAN": {"on_each_member's_sign": {"agree": 3, "disagree": 0}, "on_each_pair's_order": {"agree": 3, "disagree": 0}, "mean_difference": 0.213, "mean_absolute_difference_as_percent_of_the_mean_size": 18.1, "mean_absolute_difference_in_changes_between_members_as_percent_of_their_mean_size": 27.3}}}, {"quantity": "change in the ideal work of separation, in eV for each guest, when the boundary is parted into two free faces, with the guest in its lowest form on or just under either face", "methods_and_checks": ["r²SCAN relaxations, from a learned potential's search, with the other methods as single points on those structures, scaled to their own lattices. They're at 0 K, with one guest in a small periodic cell. In our tests on 14 cases in metals, twice the area moved the lowest segregation energy by 0.04 eV on average (6% of the mean size, and at most 0.20 eV), and the change in the work of separation by 0.05 eV on average (5% of the mean size, and at most 0.39 eV). Harder searches on other potentials found a form over 0.05 eV lower, in the bulk or at the boundary, in none of 40 random cases, and on the faces in 1 of 40. This sort passed its lab check, of the sign of a guest's effect on cohesion in metals. Most of those measurements are loose, and the size of the change is unchecked."], "members": [{"member": "Σ9 (221)[1-10] symmetric tilt boundary", "r²SCAN": -1.86, "PBEsol": -1.4, "RPBE": -1.55}, {"member": "Σ7 (321)[-111] symmetric tilt boundary", "r²SCAN": -1.34, "PBEsol": -0.94, "RPBE": -1.12}, {"member": "Σ5 (210)[001] symmetric tilt boundary", "r²SCAN": -1.32, "PBEsol": -0.99, "RPBE": -1.14}], "agreement": {"margin": 0.05, "all methods": {"on_each_member's_sign": {"agree": 3, "disagree": 0}, "on_each_pair's_order": {"agree": 2, "disagree": 0, "too_close_to_tell": 1}}, "PBEsol against r²SCAN": {"on_each_member's_sign": {"agree": 3, "disagree": 0}, "on_each_pair's_order": {"agree": 2, "disagree": 0, "too_close_to_tell": 1}, "mean_difference": 0.397, "mean_absolute_difference_as_percent_of_the_mean_size": 26.3, "mean_absolute_difference_in_changes_between_members_as_percent_of_their_mean_size": 24.1}, "RPBE against r²SCAN": {"on_each_member's_sign": {"agree": 3, "disagree": 0}, "on_each_pair's_order": {"agree": 2, "disagree": 0, "too_close_to_tell": 1}, "mean_difference": 0.237, "mean_absolute_difference_as_percent_of_the_mean_size": 15.7, "mean_absolute_difference_in_changes_between_members_as_percent_of_their_mean_size": 24.1}}}]}